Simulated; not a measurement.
{"formula": "ZrAl2B28", "space_group": "P1", "property": "band gap", "method": {"name": "HSE06, without phonons or spin–orbit coupling, but for the values that name the coupling", "program": "dft", "known_error": "In our tests on 27 semiconductors to which it gave under 1 eV, HSE06 missed the measured gap by 0.2 eV on average."}, "notes": ["Whether the gap is direct is left open, since the calculated cell is nearly 2 copies of a smaller one, whose bands it folds together.", "The change that spin–orbit coupling makes to the gap is from HSE06 made self-consistent with it."], "caution": "The crystal's structure or ground state is in some doubt; see the notes after the results.", "structure": {"cell": {"a": 7.171, "b": 7.207, "c": 10.963, "alpha": 101.21, "beta": 103.1, "gamma": 111.62}, "sites": [["Zr", "1a", 0.0808, -0.0069, 0.0846], ["Zr", "1a", 0.1463, 0.8102, 0.3342], ["Al", "1a", 0.0896, 0.4244, 0.6654], ["Al", "1a", 0.3144, 0.3942, 0.9145], ["Al", "1a", 0.5858, 0.4024, 0.1809], ["Al", "1a", 0.5705, 0.0499, 0.53], ["B", "1a", 0.0376, 0.3658, 0.0088], ["B", "1a", 0.0417, 0.6223, 0.0331], ["B", "1a", 0.0412, 0.4832, 0.8796], ["B", "1a", 0.1068, 0.3174, 0.465], ["B", "1a", 0.1168, 0.1773, 0.3165], ["B", "1a", 0.1197, 0.44, 0.3414], ["B", "1a", 0.1903, 0.7659, 0.5927], ["B", "1a", 0.1913, 0.0069, 0.569], ["B", "1a", 0.1984, 0.7802, 0.7609], ["B", "1a", 0.2027, 0.1592, 0.7178], ["B", "1a", 0.206, 0.0261, 0.8385], ["B", "1a", 0.2732, 0.1816, 0.4752], ["B", "1a", 0.2742, 0.5988, 0.5081], ["B", "1a", 0.277, 0.3715, 0.0976], ["B", "1a", 0.2864, 0.6344, 0.8489], ["B", "1a", 0.289, 0.3653, 0.261], ["B", "1a", 0.3088, 0.7981, 0.1265], ["B", "1a", 0.3528, 0.0046, 0.7244], ["B", "1a", 0.3701, 0.4371, 0.589], ["B", "1a", 0.3743, 0.1757, 0.0003], ["B", "1a", 0.383, 0.2052, 0.3432], ["B", "1a", 0.3858, 0.6234, 0.3765], ["B", "1a", 0.386, 0.4357, 0.7493], ["B", "1a", 0.4542, 0.7773, 0.0071], ["B", "1a", 0.4554, 0.6442, 0.1292], ["B", "1a", 0.461, 0.0253, 0.0897], ["B", "1a", 0.4683, 0.0375, 0.259], ["B", "1a", 0.4692, 0.7966, 0.2839], ["B", "1a", 0.5421, 0.3744, 0.511], ["B", "1a", 0.5406, 0.6285, 0.5357], ["B", "1a", 0.5513, 0.4893, 0.3838], ["B", "1a", 0.6152, 0.1751, 0.8153], ["B", "1a", 0.6176, 0.3189, 0.9697], ["B", "1a", 0.6203, 0.4381, 0.8404], ["B", "1a", 0.6965, 0.0072, 0.0654], ["B", "1a", 0.6963, 0.7705, 0.0909], ["B", "1a", 0.7027, 0.7789, 0.2612], ["B", "1a", 0.7109, 0.1659, 0.2222], ["B", "1a", 0.7154, 0.0312, 0.3404], ["B", "1a", 0.7774, 0.1769, 0.9745], ["B", "1a", 0.7747, 0.3733, 0.5987], ["B", "1a", 0.7801, 0.6008, 0.0076], ["B", "1a", 0.7862, 0.3628, 0.7599], ["B", "1a", 0.7902, 0.6291, 0.3518], ["B", "1a", 0.7999, 0.8, 0.6281], ["B", "1a", 0.85, 0.0059, 0.224], ["B", "1a", 0.8727, 0.4403, 0.0919], ["B", "1a", 0.8721, 0.1762, 0.5005], ["B", "1a", 0.8787, 0.2025, 0.8418], ["B", "1a", 0.8841, 0.628, 0.8765], ["B", "1a", 0.8859, 0.4363, 0.2552], ["B", "1a", 0.9446, 0.644, 0.6309], ["B", "1a", 0.9472, 0.7788, 0.5126], ["B", "1a", 0.953, 0.0262, 0.5925], ["B", "1a", 0.9599, 0.0359, 0.759], ["B", "1a", 0.9616, 0.8015, 0.7865]], "relaxed_in": "r²SCAN", "starting_structure": "a guess, made by putting other elements into another crystal's structure, and relaxing or resizing it with learned potentials"}, "values": {"band_gap_eV": 0.55, "gap_type": null, "least_direct_gap_eV": null, "band_gap_with_spin_orbit_eV": 0.55}, "ground_state": {"method": "r²SCAN", "program": "dft", "energy_above_hull_meV_per_atom": 3, "band_gap_eV": 0.25, "magnetic_order": "none"}, "notes_on_the_results": {"notes": ["The remaining notes are on the crystal's structure and ground state.", "The crystal's relaxation moved far from the starting structure."]}, "run_times": {"this_property": ["HSE06 single point with band energies, 3 runs (62 atoms, 36 k-points): from 67 s (bands at 7 k-points) to 87 s (bands at 14 k-points) on 32 vCPUs (AMD EPYC), summing to 4.0 min.", "HSE06 single point with band energies, 3 runs (62 atoms, 8 k-points): from 57 s (bands at 5 k-points) to 78 s (bands at 15 k-points) on 16 vCPUs, summing to 3.4 min.", "r²SCAN+SOC single point with band energies (62 atoms, 36 k-points, with a search for the band edges over many further k-points): 70 s on 16 vCPUs (AMD EPYC).", "HSE06+SOC single point with band energies, 3 runs (62 atoms, 8 k-points): from 3.1 min (bands at 2 k-points) to 10 min (bands at 15 k-points) on 32 vCPUs (AMD EPYC), summing to 23 min.", "Together these used 16 vCPU-hours."]}}